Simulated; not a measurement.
{"material": "amorphous Si₇₁Sc₂₉ oxide", "family": "silicate, aluminate and oxynitride glasses", "design": {"Al": 0, "Mg": 0, "Sr": 0, "La": 0, "Y": 0, "Sc": 29, "Ta": 0, "Ti": 0, "nitrogen": 0}, "nominal_atomic_percent": {"Si": 24.87, "Sc": 10.16, "O": 64.97}, "method": "One small cell of this glass, which a learned potential quenched from the melt. r²SCAN in the DFT code relaxed the atoms without spin, in a cell whose volume the potential had set, and HSE06 was run on the result. A gap lies between a cell's highest filled and lowest empty levels at Γ, so tail and defect states count. The formation energy is from the elements' crystals and O₂ and N₂ molecules, with no correction. The quench is many orders of magnitude faster than any real melt's, and the glass has no hydrogen or pores, so a deposited film may be denser or lighter. This composition may crystallise or unmix when it is really melted.", "check_against_measurements": "None of these values has been checked against measurements.", "atoms_in_the_cell": {"O": 52, "Sc": 8, "Si": 20}, "shows_crystalline_order": false, "formation_energy_ev_per_atom": -3.088, "r2scan_gap_ev": 4.405, "hse06_gap_ev": 5.66, "relaxation": {"converged": true, "steps": 8, "energy_change_ev": -0.138, "largest_force_left_ev_per_angstrom": 0.041}, "structure_from_the_learned_potential": {"cubic_cell_side_angstrom": 10.442, "positions_angstrom": {"O": [[9.778, 1.648, 6.026], [0.695, 4.889, 6.05], [8.17, 0.055, 4.621], [7.664, 9.238, 7.371], [10.219, 2.877, 10.405], [7.58, 3.626, 10.404], [10.425, 1.189, 3.543], [2.373, 2.875, 9.932], [7.961, 7.649, 4.708], [7.139, 8.973, 1.582], [5.659, 4.168, 8.024], [8.381, 6.258, 7.035], [4.702, 8.172, 1.181], [5.058, 8.715, 6.371], [4.064, 1.878, 2.715], [8.146, 7.518, 9.64], [9.362, 7.354, 1.642], [5.271, 2.607, 0.357], [9.044, 0.36, 1.44], [6.501, 0.98, 1.794], [9.542, 5.374, 10.332], [1.137, 1.917, 7.894], [2.491, 8.844, 10.364], [6.54, 3.87, 2.374], [7.091, 1.354, 7.623], [5.882, 6.147, 5.207], [1.504, 7.056, 1.523], [8.087, 5.142, 4.142], [5.297, 5.159, 0.243], [2.381, 8.49, 4.972], [9.123, 3.93, 2.057], [5.463, 8.676, 3.739], [6.471, 6.655, 2.622], [3.214, 5.812, 5.685], [4.94, 6.786, 8.059], [2.552, 6.265, 9.664], [3.868, 1.754, 8.097], [0.251, 6.9, 3.86], [0.216, 7.636, 9.748], [1.091, 10.187, 6.533], [1.614, 3.474, 1.932], [1.169, 1.058, 1.231], [2.54, 3.287, 5.064], [2.699, 4.075, 7.624], [8.213, 2.588, 4.113], [7.416, 0.101, 9.857], [4.216, 0.263, 0.649], [2.753, 8.34, 7.532], [0.274, 7.763, 6.631], [0.487, 9.256, 2.505], [4.749, 9.182, 9.089], [9.548, 0.238, 8.257]], "Sc": [[5.675, 2.286, 8.591], [9.109, 7.879, 7.942], [6.457, 5.737, 7.138], [6.901, 9.212, 5.354], [2.273, 2.384, 3.405], [9.857, 6.212, 5.459], [4.038, 7.46, 4.968], [4.075, 5.236, 9.101]], "Si": [[5.921, 8.155, 2.252], [1.624, 8.66, 6.367], [2.523, 2.577, 8.323], [0.038, 0.296, 2.142], [1.737, 7.406, 10.398], [2.262, 4.563, 6.033], [7.066, 6.44, 4.124], [0.169, 0.882, 7.17], [9.327, 6.959, 0.094], [4.37, 8.304, 7.786], [4.037, 9.21, 0.116], [7.536, 10.42, 1.038], [0.316, 7.632, 2.474], [4.953, 1.408, 1.489], [9.121, 3.938, 0.438], [7.893, 0.145, 8.285], [7.97, 3.832, 3.158], [1.248, 2.617, 0.636], [9.113, 1.335, 4.587], [6.169, 3.955, 0.781]]}}, "structure_relaxed_by_dft": {"cubic_cell_side_angstrom": 10.442, "positions_angstrom": {"O": [[9.782, 1.623, 6.013], [0.655, 4.83, 6.027], [8.097, 0.092, 4.616], [7.637, 9.203, 7.364], [10.265, 2.898, 0.011], [7.65, 3.7, 10.42], [10.346, 1.244, 3.523], [2.4, 2.858, 9.937], [7.894, 7.692, 4.718], [7.165, 8.996, 1.582], [5.606, 4.094, 8.056], [8.277, 6.196, 7.007], [4.728, 8.204, 1.16], [5.008, 8.601, 6.331], [4.106, 1.848, 2.649], [8.201, 7.512, 9.669], [9.399, 7.405, 1.674], [5.329, 2.647, 0.312], [9.097, 0.35, 1.341], [6.564, 1.011, 1.776], [9.64, 5.409, 10.401], [1.084, 1.937, 7.902], [2.515, 8.93, 10.394], [6.568, 3.884, 2.362], [7.01, 1.295, 7.561], [5.839, 6.088, 5.132], [1.551, 7.151, 1.602], [8.1, 5.202, 4.119], [5.349, 5.2, 0.256], [2.361, 8.483, 5.014], [9.167, 3.926, 2.105], [5.433, 8.689, 3.707], [6.495, 6.684, 2.591], [3.157, 5.807, 5.664], [4.905, 6.681, 8.027], [2.642, 6.323, 9.791], [3.808, 1.713, 8.062], [0.247, 6.91, 3.898], [0.284, 7.655, 9.791], [1.075, 10.137, 6.613], [1.694, 3.521, 1.944], [1.222, 1.099, 1.322], [2.537, 3.255, 5.07], [2.67, 4.074, 7.634], [8.179, 2.645, 4.185], [7.371, 0.108, 9.825], [4.357, 0.303, 0.503], [2.71, 8.246, 7.568], [0.227, 7.708, 6.653], [0.486, 9.309, 2.606], [4.759, 9.083, 9.03], [9.493, 0.27, 8.252]], "Sc": [[5.609, 2.213, 8.567], [9.012, 7.787, 7.904], [6.364, 5.626, 7.055], [6.826, 9.242, 5.329], [2.347, 2.396, 3.379], [9.844, 6.164, 5.457], [3.98, 7.421, 4.885], [4.068, 5.208, 9.171]], "Si": [[5.939, 8.181, 2.236], [1.585, 8.603, 6.411], [2.488, 2.573, 8.314], [0.04, 0.327, 2.158], [1.791, 7.472, 0.024], [2.238, 4.537, 6.028], [7.041, 6.469, 4.112], [0.143, 0.863, 7.185], [9.402, 7.0, 0.124], [4.326, 8.197, 7.748], [4.09, 9.225, 0.062], [7.567, 10.431, 1.0], [0.325, 7.679, 2.536], [5.027, 1.436, 1.433], [9.177, 3.982, 0.486], [7.855, 0.13, 8.248], [7.98, 3.861, 3.178], [1.293, 2.642, 0.671], [9.064, 1.35, 4.597], [6.227, 3.996, 0.76]]}}, "run_times": ["a learned potential's quench at 7 K/ps in LAMMPS, 4 melts to a run, 4 runs (397 to 402 atoms): 4,138 to 4,921 s each on 4 vCPUs (AMD EPYC, Intel Xeon).", "a learned potential's quench of 6 small cells in LAMMPS (80 atoms): 175 s on 4 vCPUs (AMD EPYC).", "r²SCAN relaxation, 6 runs (80 atoms): 29 to 78 s each on 16 vCPUs (AMD EPYC, Intel Xeon).", "r²SCAN single point, 6 runs (80 atoms): 6 to 13 s each on 16 vCPUs (AMD EPYC, Intel Xeon).", "HSE06 single point, 6 runs (80 atoms): 18 to 39 s each on 16 vCPUs (AMD EPYC, Intel Xeon)."]}